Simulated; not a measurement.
{"series": "The ideal strength of LiNbO3-type crystals in biaxial tension in (1 0 -1 0)", "what_changes": "the crystal", "about": "These values are gathered from the members' own records, and the series may have further members that aren't given here. A pair of members is compared in the methods that have both. The methods disagree on it if two put it in opposite orders, each by more than any stated margin, and it's otherwise too close to tell if one is within that margin. Signs are counted likewise. A percentage is null where the mean size is within the margin. Agreement between methods doesn't show that they're right.", "quantities": [{"quantity": "the peak stress, in GPa", "methods_and_checks": ["The ideal strength is the first peak of the true stress against the engineering strain, along a path that keeps the cell's periodicity and the symmetry that the load leaves. It is an upper bound for a crystal with no defects, and real ones usually fail far below it. Each functional followed its own path in VASP 6.6.1 (a patched build), but any value of HSE06's is an estimate from a single point. Values of this sort haven't been checked against measurements."], "members": [{"member": "LiNbO3-type LiNbO3", "r2SCAN": 10.2, "PBEsol": 10.0, "RPBE": 5.14, "HSE06": 9.16}, {"member": "LiNbO3-type LiTaO3", "note": "In r²SCAN the path becomes unstable at about 5.8% strain and 12.6 GPa, which is 94% of its highest stress, by a long elastic wave that runs along about (1, 0, 0) in x, y and z and moves the atoms along (0, -1, -0.2). Beyond that the crystal would leave this path. It may fail there, or turn into a less symmetric form that carries more, which wasn't followed.", "r2SCAN": 13.4, "PBEsol": 12.9, "RPBE": 7.87, "HSE06": 12.2}], "agreement": {"margin": 0.2, "all methods": {"on_each_member's_sign": {"agree": 2, "disagree": 0}, "on_each_pair's_order": {"agree": 1, "disagree": 0}}, "PBEsol against r2SCAN": {"on_each_member's_sign": {"agree": 2, "disagree": 0}, "on_each_pair's_order": {"agree": 1, "disagree": 0}, "mean_difference": -0.35, "mean_absolute_difference_as_percent_of_the_mean_size": 3.0, "mean_absolute_difference_in_changes_between_members_as_percent_of_their_mean_size": 9.4}, "RPBE against r2SCAN": {"on_each_member's_sign": {"agree": 2, "disagree": 0}, "on_each_pair's_order": {"agree": 1, "disagree": 0}, "mean_difference": -5.29, "mean_absolute_difference_as_percent_of_the_mean_size": 44.9, "mean_absolute_difference_in_changes_between_members_as_percent_of_their_mean_size": 14.7}, "HSE06 against r2SCAN": {"on_each_member's_sign": {"agree": 2, "disagree": 0}, "on_each_pair's_order": {"agree": 1, "disagree": 0}, "mean_difference": -1.12, "mean_absolute_difference_as_percent_of_the_mean_size": 9.5, "mean_absolute_difference_in_changes_between_members_as_percent_of_their_mean_size": 5.0}}}, {"quantity": "the strain at the peak, in per cent", "methods_and_checks": ["The ideal strength is the first peak of the true stress against the engineering strain, along a path that keeps the cell's periodicity and the symmetry that the load leaves. It is an upper bound for a crystal with no defects, and real ones usually fail far below it. Each functional followed its own path in VASP 6.6.1 (a patched build), but any value of HSE06's is an estimate from a single point. Values of this sort haven't been checked against measurements."], "members": [{"member": "LiNbO3-type LiNbO3", "r2SCAN": 6.4, "PBEsol": 7.2, "RPBE": 4.6}, {"member": "LiNbO3-type LiTaO3", "note": "In r²SCAN the path becomes unstable at about 5.8% strain and 12.6 GPa, which is 94% of its highest stress, by a long elastic wave that runs along about (1, 0, 0) in x, y and z and moves the atoms along (0, -1, -0.2). Beyond that the crystal would leave this path. It may fail there, or turn into a less symmetric form that carries more, which wasn't followed.", "r2SCAN": 8.0, "PBEsol": 8.0, "RPBE": 6.0}], "agreement": {"margin": 2.0, "all methods": {"on_each_member's_sign": {"agree": 2, "disagree": 0}, "on_each_pair's_order": {"agree": 0, "disagree": 0, "too_close_to_tell": 1}}, "PBEsol against r2SCAN": {"on_each_member's_sign": {"agree": 2, "disagree": 0}, "on_each_pair's_order": {"agree": 0, "disagree": 0, "too_close_to_tell": 1}, "mean_difference": 0.4, "mean_absolute_difference_as_percent_of_the_mean_size": 5.6, "mean_absolute_difference_in_changes_between_members_as_percent_of_their_mean_size": null}, "RPBE against r2SCAN": {"on_each_member's_sign": {"agree": 2, "disagree": 0}, "on_each_pair's_order": {"agree": 0, "disagree": 0, "too_close_to_tell": 1}, "mean_difference": -1.9, "mean_absolute_difference_as_percent_of_the_mean_size": 26.4, "mean_absolute_difference_in_changes_between_members_as_percent_of_their_mean_size": null}}}]}